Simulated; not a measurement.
{"series": "Local modes of C_i–H_i in 4H-SiC, by charge", "what_changes": "the charge", "about": "These values are gathered from the members' own records, and the series may have further members that aren't given here. A pair of members is compared in the methods that have both. The methods disagree on it if two put it in opposite orders, each by more than any stated margin, and it's otherwise too close to tell if one is within that margin. Signs are counted likewise. A percentage is null where the mean size is within the margin. Agreement between methods doesn't show that they're right.", "quantities": [{"quantity": "the harmonic wavenumber of the highest local vibrational mode of the defect's light atoms and their neighbours, in cm⁻¹", "methods_and_checks": ["Plane-wave PAW DFT in VASP, by finite displacements, in cells of 64 to 224 sites. Each method relaxes the defect itself, on one fixed lattice. A mode counts as local only outside the host's phonon bands, so a defect with none may still vibrate faster than one whose mode lies in a gap between them. Another method's value is for the mode that is highest in r²SCAN, though it may not be that method's own highest. It's r²SCAN's value times their ratio, which may be from a smaller cell or fewer k-points. A small v is a vacancy. For modes of H, r²SCAN passed a check against 43 measured lines, mostly stretches, in Si, Ge, III–V and II–VI compounds and oxides. Taking the anharmonic fundamental where one is given, it was 3.3% off on average and 12% at worst, and its changes between defects in one host were 15% off, with the right sign in all 61 that were over 3%. Ten of those stretches have only a harmonic value, which was 5% too high on average. With the same anharmonic shifts, HSE06 was about 4% off (mostly too high), PBEsol 6% (mostly too low) and RPBE 3%."], "members": [{"member": "-1", "note": "In r²SCAN it lies 212% above the host's phonon bands. The light atom with the largest share is H (93%), which is nearest to C at 1.09 Å.", "r²SCAN": 2980.0, "HSE06": 2992.0, "PBEsol": 2829.0, "RPBE": 2874.0}, {"member": "0", "note": "In r²SCAN it lies 205% above the host's phonon bands. The light atom with the largest share is H (93%), which is nearest to C at 1.09 Å.", "r²SCAN": 2919.0, "HSE06": 2939.0, "PBEsol": 2769.0, "RPBE": 2817.0}, {"member": "+1", "note": "In r²SCAN it lies 209% above the host's phonon bands. The light atom with the largest share is H (93%), which is nearest to C at 1.09 Å.", "r²SCAN": 2952.0, "HSE06": 2978.0, "PBEsol": 2799.0, "RPBE": 2853.0}], "agreement": {"margin": 10.0, "all methods": {"on_each_member's_sign": {"agree": 3, "disagree": 0}, "on_each_pair's_order": {"agree": 3, "disagree": 0}}, "HSE06 against r²SCAN": {"on_each_member's_sign": {"agree": 3, "disagree": 0}, "on_each_pair's_order": {"agree": 3, "disagree": 0}, "mean_difference": 19.3, "mean_absolute_difference_as_percent_of_the_mean_size": 0.7, "mean_absolute_difference_in_changes_between_members_as_percent_of_their_mean_size": 23.0}, "PBEsol against r²SCAN": {"on_each_member's_sign": {"agree": 3, "disagree": 0}, "on_each_pair's_order": {"agree": 3, "disagree": 0}, "mean_difference": -151.0, "mean_absolute_difference_as_percent_of_the_mean_size": 5.1, "mean_absolute_difference_in_changes_between_members_as_percent_of_their_mean_size": 4.9}, "RPBE against r²SCAN": {"on_each_member's_sign": {"agree": 3, "disagree": 0}, "on_each_pair's_order": {"agree": 3, "disagree": 0}, "mean_difference": -102.0, "mean_absolute_difference_as_percent_of_the_mean_size": 3.5, "mean_absolute_difference_in_changes_between_members_as_percent_of_their_mean_size": 11.5}}}]}